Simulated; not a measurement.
{"series": "Guests in hexagonal VN, between the sites", "what_changes": "the guest", "about": "These values are gathered from the members' own records, and the series may have further members that aren't given here. A pair of members is compared in the methods that have both. The methods disagree on it if two put it in opposite orders, each by more than any stated margin, and it's otherwise too close to tell if one is within that margin. Signs are counted likewise. A percentage is null where the mean size is within the margin. Agreement between methods doesn't show that they're right.", "quantities": [{"quantity": "the solution energy from the guest's element, in eV", "methods_and_checks": ["Calculated in the DFT code at 0 K, at r²SCAN's structures, which began from a learned potential's search. The other methods are single points. These solution energies haven't been checked against measurements."], "members": [{"member": "Li", "r²SCAN": 3.31, "PBEsol": 3.33, "RPBE": 3.34, "optB86b-vdW": 3.27}, {"member": "Be", "r²SCAN": 1.96, "PBEsol": 1.96, "RPBE": 1.92, "optB86b-vdW": 1.9}, {"member": "Na", "r²SCAN": 11.39, "PBEsol": 11.93, "RPBE": 11.55, "optB86b-vdW": 11.5}, {"member": "Mg", "r²SCAN": 10.26, "PBEsol": 10.43, "RPBE": 10.01, "optB86b-vdW": 10.06}, {"member": "Al", "r²SCAN": 8.49, "PBEsol": 8.66, "RPBE": 8.2, "optB86b-vdW": 8.33}, {"member": "Si", "r²SCAN": 8.16, "PBEsol": 8.06, "RPBE": 7.79, "optB86b-vdW": 8.01}, {"member": "Ti", "note": "In its lowest form the guest has taken a host atom's site, and pushed that atom out.", "r²SCAN": 8.9, "PBEsol": 9.0, "RPBE": 8.41, "optB86b-vdW": 8.66}, {"member": "Cr", "r²SCAN": 9.01, "PBEsol": 8.79, "RPBE": 8.32, "optB86b-vdW": 8.53}, {"member": "Mn", "r²SCAN": 8.16, "PBEsol": 7.79, "RPBE": 7.43, "optB86b-vdW": 7.58}, {"member": "Fe", "r²SCAN": 8.03, "PBEsol": 7.5, "RPBE": 7.26, "optB86b-vdW": 7.36}, {"member": "Co", "r²SCAN": 7.44, "PBEsol": 7.21, "RPBE": 6.97, "optB86b-vdW": 7.1}, {"member": "Ni", "r²SCAN": 7.44, "PBEsol": 7.4, "RPBE": 7.14, "optB86b-vdW": 7.31}, {"member": "Cu", "r²SCAN": 8.69, "PBEsol": 8.69, "RPBE": 8.43, "optB86b-vdW": 8.6}, {"member": "Zn", "r²SCAN": 9.81, "PBEsol": 9.85, "RPBE": 9.6, "optB86b-vdW": 9.73}, {"member": "Ga", "r²SCAN": 10.75, "PBEsol": 10.74, "RPBE": 10.44, "optB86b-vdW": 10.63}, {"member": "Ge", "note": "In its lowest form the guest has taken a host atom's site, and pushed that atom out.", "r²SCAN": 12.1, "PBEsol": 11.73, "RPBE": 11.21, "optB86b-vdW": 11.6}, {"member": "Nb", "note": "In its lowest form the guest has taken a host atom's site, and pushed that atom out.", "r²SCAN": 9.89, "PBEsol": 9.96, "RPBE": 9.25, "optB86b-vdW": 9.62}, {"member": "Mo", "note": "In its lowest form the guest has taken a host atom's site, and pushed that atom out.", "r²SCAN": 10.72, "PBEsol": 10.64, "RPBE": 10.03, "optB86b-vdW": 10.36}, {"member": "Ru", "note": "In its lowest form the guest has taken a host atom's site, and pushed that atom out.", "r²SCAN": 12.2, "PBEsol": 12.19, "RPBE": 11.45, "optB86b-vdW": 11.91}, {"member": "Rh", "r²SCAN": 12.4, "PBEsol": 12.48, "RPBE": 11.63, "optB86b-vdW": 12.2}, {"member": "Pd", "note": "In its lowest form the guest has taken a host atom's site, and pushed that atom out.", "r²SCAN": 13.3, "PBEsol": 13.2, "RPBE": 12.49, "optB86b-vdW": 12.94}, {"member": "Ag", "note": "In its lowest form the guest has taken a host atom's site, and pushed that atom out.", "r²SCAN": 15.36, "PBEsol": 15.16, "RPBE": 14.48, "optB86b-vdW": 14.88}, {"member": "Cd", "note": "In its lowest form the guest has taken a host atom's site, and pushed that atom out.", "r²SCAN": 15.97, "PBEsol": 15.87, "RPBE": 15.16, "optB86b-vdW": 15.56}, {"member": "In", "note": "In its lowest form the guest has taken a host atom's site, and pushed that atom out.", "r²SCAN": 15.66, "PBEsol": 15.82, "RPBE": 15.09, "optB86b-vdW": 15.46}, {"member": "Sn", "note": "In its lowest form the guest has taken a host atom's site, and pushed that atom out.", "r²SCAN": 15.82, "PBEsol": 15.81, "RPBE": 15.07, "optB86b-vdW": 15.5}, {"member": "Sb", "note": "In its lowest form the guest has taken a host atom's site, and pushed that atom out.", "r²SCAN": 15.97, "PBEsol": 15.49, "RPBE": 14.67, "optB86b-vdW": 15.33}, {"member": "Ta", "note": "In its lowest form the guest has taken a host atom's site, and pushed that atom out.", "r²SCAN": 9.73, "PBEsol": 9.83, "RPBE": 9.15, "optB86b-vdW": 9.49}, {"member": "W", "note": "In its lowest form the guest has taken a host atom's site, and pushed that atom out.", "r²SCAN": 10.79, "PBEsol": 10.7, "RPBE": 10.1, "optB86b-vdW": 10.41}, {"member": "Re", "note": "In its lowest form the guest has taken a host atom's site, and pushed that atom out.", "r²SCAN": 11.73, "PBEsol": 11.61, "RPBE": 11.03, "optB86b-vdW": 11.36}, {"member": "Os", "note": "In its lowest form the guest has taken a host atom's site, and pushed that atom out.", "r²SCAN": 13.17, "PBEsol": 13.11, "RPBE": 12.34, "optB86b-vdW": 12.81}, {"member": "Ir", "note": "In its lowest form the guest has taken a host atom's site, and pushed that atom out.", "r²SCAN": 13.53, "PBEsol": 13.49, "RPBE": 12.57, "optB86b-vdW": 13.2}, {"member": "Pt", "note": "In its lowest form the guest has taken a host atom's site, and pushed that atom out.", "r²SCAN": 14.06, "PBEsol": 13.96, "RPBE": 12.96, "optB86b-vdW": 13.67}, {"member": "Au", "note": "In its lowest form the guest has taken a host atom's site, and pushed that atom out.", "r²SCAN": 15.95, "PBEsol": 15.7, "RPBE": 14.9, "optB86b-vdW": 15.43}], "agreement": {"margin": 0.05, "PBEsol against r²SCAN": {"on_each_member's_sign": {"agree": 33, "disagree": 0}, "on_each_pair's_order": {"agree": 510, "disagree": 7, "too_close_to_tell": 11}, "mean_difference": -0.0624, "mean_absolute_difference_as_percent_of_the_mean_size": 1.4, "mean_absolute_difference_in_changes_between_members_as_percent_of_their_mean_size": 5.7}, "RPBE against r²SCAN": {"on_each_member's_sign": {"agree": 33, "disagree": 0}, "on_each_pair's_order": {"agree": 508, "disagree": 10, "too_close_to_tell": 10}, "mean_difference": -0.599, "mean_absolute_difference_as_percent_of_the_mean_size": 5.6, "mean_absolute_difference_in_changes_between_members_as_percent_of_their_mean_size": 9.7}, "optB86b-vdW against r²SCAN": {"on_each_member's_sign": {"agree": 33, "disagree": 0}, "on_each_pair's_order": {"agree": 510, "disagree": 7, "too_close_to_tell": 11}, "mean_difference": -0.298, "mean_absolute_difference_as_percent_of_the_mean_size": 2.8, "mean_absolute_difference_in_changes_between_members_as_percent_of_their_mean_size": 5.3}}}, {"quantity": "the migration barrier as an interstitial, along the easiest direction, in eV", "methods_and_checks": ["Calculated in the DFT code at 0 K, at r²SCAN's structures, which began from a learned potential's search. The other methods are single points. Interstitials' barriers in compounds haven't been checked against measurements."], "members": [{"member": "Li", "note": "Its own record lists a doubt.", "r²SCAN": 3.46, "PBEsol": 3.76, "RPBE": 3.46, "optB86b-vdW": 3.6}, {"member": "Be", "r²SCAN": 5.07, "PBEsol": 5.11, "RPBE": 4.74, "optB86b-vdW": 4.92}, {"member": "Na", "note": "Its own record lists a doubt.", "r²SCAN": 0.74, "PBEsol": 0.39, "RPBE": 0.46, "optB86b-vdW": 0.45}, {"member": "Mg", "r²SCAN": 1.38, "PBEsol": 1.58, "RPBE": 1.34, "optB86b-vdW": 1.48}, {"member": "Al", "r²SCAN": 2.38, "PBEsol": 2.51, "RPBE": 2.29, "optB86b-vdW": 2.39}, {"member": "Si", "r²SCAN": 2.54, "PBEsol": 2.52, "RPBE": 2.28, "optB86b-vdW": 2.41}, {"member": "Ti", "note": "In its lowest form the guest has taken a host atom's site, and pushed that atom out. Its own record lists a doubt.", "r²SCAN": 1.04, "PBEsol": 1.14, "RPBE": 1.19, "optB86b-vdW": 1.09}, {"member": "Cr", "r²SCAN": 1.1, "PBEsol": 1.14, "RPBE": 1.15, "optB86b-vdW": 1.1}, {"member": "Mn", "note": "Its own record lists a doubt.", "r²SCAN": 1.73, "PBEsol": 1.77, "RPBE": 1.74, "optB86b-vdW": 1.71}, {"member": "Fe", "r²SCAN": 2.14, "PBEsol": 2.21, "RPBE": 2.04, "optB86b-vdW": 2.1}, {"member": "Co", "r²SCAN": 2.69, "PBEsol": 2.7, "RPBE": 2.5, "optB86b-vdW": 2.63}, {"member": "Ni", "r²SCAN": 2.88, "PBEsol": 3.12, "RPBE": 2.85, "optB86b-vdW": 2.96}, {"member": "Cu", "r²SCAN": 2.97, "PBEsol": 3.16, "RPBE": 2.84, "optB86b-vdW": 2.97}, {"member": "Zn", "r²SCAN": 2.4, "PBEsol": 2.53, "RPBE": 2.19, "optB86b-vdW": 2.35}, {"member": "Ga", "r²SCAN": 1.82, "PBEsol": 1.88, "RPBE": 1.61, "optB86b-vdW": 1.75}, {"member": "Ge", "note": "In its lowest form the guest has taken a host atom's site, and pushed that atom out.", "r²SCAN": 1.37, "PBEsol": 1.59, "RPBE": 1.55, "optB86b-vdW": 1.53}, {"member": "Nb", "note": "In its lowest form the guest has taken a host atom's site, and pushed that atom out.", "r²SCAN": 3.03, "PBEsol": 3.11, "RPBE": 2.93, "optB86b-vdW": 3.02}, {"member": "Mo", "note": "In its lowest form the guest has taken a host atom's site, and pushed that atom out. Its own record lists a doubt.", "r²SCAN": 2.43, "PBEsol": 2.59, "RPBE": 2.31, "optB86b-vdW": 2.47}, {"member": "Ru", "note": "In its lowest form the guest has taken a host atom's site, and pushed that atom out. Its own record lists a doubt.", "r²SCAN": 1.12, "PBEsol": 1.17, "RPBE": 1.01, "optB86b-vdW": 1.11}, {"member": "Rh", "r²SCAN": 0.98, "PBEsol": 0.93, "RPBE": 0.87, "optB86b-vdW": 0.88}, {"member": "Pd", "note": "In its lowest form the guest has taken a host atom's site, and pushed that atom out.", "r²SCAN": 1.06, "PBEsol": 1.11, "RPBE": 0.98, "optB86b-vdW": 1.08}, {"member": "Ag", "note": "In its lowest form the guest has taken a host atom's site, and pushed that atom out. Its own record lists a doubt.", "r²SCAN": 1.26, "PBEsol": 1.44, "RPBE": 1.31, "optB86b-vdW": 1.38}, {"member": "Cd", "note": "In its lowest form the guest has taken a host atom's site, and pushed that atom out.", "r²SCAN": 1.45, "PBEsol": 1.76, "RPBE": 1.59, "optB86b-vdW": 1.61}, {"member": "In", "note": "In its lowest form the guest has taken a host atom's site, and pushed that atom out.", "r²SCAN": 1.98, "PBEsol": 2.01, "RPBE": 1.86, "optB86b-vdW": 1.94}, {"member": "Sn", "note": "In its lowest form the guest has taken a host atom's site, and pushed that atom out.", "r²SCAN": 2.09, "PBEsol": 2.14, "RPBE": 1.9, "optB86b-vdW": 2.03}, {"member": "Sb", "note": "In its lowest form the guest has taken a host atom's site, and pushed that atom out.", "r²SCAN": 2.45, "PBEsol": 2.83, "RPBE": 2.66, "optB86b-vdW": 2.61}, {"member": "Ta", "note": "In its lowest form the guest has taken a host atom's site, and pushed that atom out. Its own record lists a doubt.", "r²SCAN": 3.45, "PBEsol": 3.54, "RPBE": 3.35, "optB86b-vdW": 3.43}, {"member": "Re", "note": "In its lowest form the guest has taken a host atom's site, and pushed that atom out. Its own record lists a doubt.", "r²SCAN": 2.36, "PBEsol": 2.68, "RPBE": 2.27, "optB86b-vdW": 2.48}, {"member": "Os", "note": "In its lowest form the guest has taken a host atom's site, and pushed that atom out.", "r²SCAN": 1.28, "PBEsol": 1.6, "RPBE": 1.34, "optB86b-vdW": 1.42}, {"member": "Ir", "note": "In its lowest form the guest has taken a host atom's site, and pushed that atom out. Its own record lists a doubt.", "r²SCAN": 0.97, "PBEsol": 0.99, "RPBE": 0.93, "optB86b-vdW": 0.93}, {"member": "Pt", "note": "In its lowest form the guest has taken a host atom's site, and pushed that atom out.", "r²SCAN": 1.11, "PBEsol": 1.23, "RPBE": 1.17, "optB86b-vdW": 1.16}, {"member": "Au", "note": "In its lowest form the guest has taken a host atom's site, and pushed that atom out.", "r²SCAN": 1.13, "PBEsol": 1.55, "RPBE": 1.17, "optB86b-vdW": 1.33}], "agreement": {"margin": 0.05, "PBEsol against r²SCAN": {"on_each_member's_sign": {"agree": 32, "disagree": 0}, "on_each_pair's_order": {"agree": 455, "disagree": 6, "too_close_to_tell": 35}, "mean_difference": 0.123, "mean_absolute_difference_as_percent_of_the_mean_size": 7.5, "mean_absolute_difference_in_changes_between_members_as_percent_of_their_mean_size": 15.2}, "RPBE against r²SCAN": {"on_each_member's_sign": {"agree": 32, "disagree": 0}, "on_each_pair's_order": {"agree": 456, "disagree": 4, "too_close_to_tell": 36}, "mean_difference": -0.0619, "mean_absolute_difference_as_percent_of_the_mean_size": 6.1, "mean_absolute_difference_in_changes_between_members_as_percent_of_their_mean_size": 14.4}, "optB86b-vdW against r²SCAN": {"on_each_member's_sign": {"agree": 32, "disagree": 0}, "on_each_pair's_order": {"agree": 462, "disagree": 3, "too_close_to_tell": 31}, "mean_difference": 0.0144, "mean_absolute_difference_as_percent_of_the_mean_size": 4.1, "mean_absolute_difference_in_changes_between_members_as_percent_of_their_mean_size": 11.4}}}]}